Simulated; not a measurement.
{"series": "Adsorption of the hydrides of Si, P, S and Cl on aminated monoclinic HfO₂(001), with 3.8 bridging NH₂ and 3.8 bridging OH per nm², beyond DFT", "what_changes": "the element", "about": "These values are gathered from the members' own records, and the series may have further members that aren't given here. A pair of members is compared in the methods that have both. The methods disagree on it if two put it in opposite orders, each by more than any stated margin, and it's otherwise too close to tell if one is within that margin. Signs are counted likewise. A percentage is null where the mean size is within the margin. Agreement between methods doesn't show that they're right.", "quantities": [{"quantity": "adsorption energy, in eV", "methods_and_checks": ["Plane-wave PAW DFT, with one adsorbate in a periodic slab's cell. A learned potential proposed the poses, r²SCAN+rVV10 relaxed the best, and the other functionals took its lowest structure, which they relaxed again on metals and left as it was elsewhere, so another form may be lower in them. Each value is for the lowest structure found in which the adsorbate stays whole, counted from the clean slab and the free adsorbate, and is negative for binding. A member that reacted in every start, or in effect in its lowest structure, is missing. Reactions weren't searched for and no barrier was calculated, so a member with no remark on a lower product may be only metastable too. Members can also differ in their cell, as each one's coverage shows, and unlike surfaces in their slab's thickness and in how fully they're ended. The methods beyond DFT are single points on r²SCAN+rVV10's structures. The RPA takes the whole slab and PBEsol's orbitals, and rSE adds renormalised single excitations. A CCSD(T)-corrected value is RPA+rSE's on the slab, or failing that r²SCAN+rVV10's, plus CCSD(T)'s difference from it on a capped cluster."], "members": [{"member": "SiH4", "note": "0.9 per nm²; H partly bonded to the surface's Hf at 2.64 Å; counted from a metastable form of the clean slab; in r²SCAN+rVV10 its class is unchecked against measurements; in RPA+rSE its class is unchecked against measurements", "RPA+rSE": -0.33, "RPA": -0.21, "r²SCAN+rVV10": -0.34, "rev-vdW-DF2": -0.28, "RPBE-D3": -0.33, "HSE06-D3": -0.42, "ωB97M-V": -0.38}, {"member": "H2S", "note": "0.9 per nm²; S bonded to the surface's Hf at 3.07 Å, hydrogen-bonded; counted from a metastable form of the clean slab; in r²SCAN+rVV10 its class is unchecked against measurements; in RPA+rSE its class is unchecked against measurements", "RPA+rSE": -0.5, "RPA": -0.35, "r²SCAN+rVV10": -0.53, "rev-vdW-DF2": -0.42, "RPBE-D3": -0.39, "HSE06-D3": -0.57, "ωB97M-V": -0.5}, {"member": "HCl", "note": "0.9 per nm²; hydrogen-bonded; counted from a metastable form of the clean slab; the search also met a lower product of a reaction, at -1.46 eV in r²SCAN+rVV10; in r²SCAN+rVV10 its class is unchecked against measurements; in RPA+rSE its class is unchecked against measurements", "RPA+rSE": -0.26, "RPA": -0.17, "r²SCAN+rVV10": -0.34, "rev-vdW-DF2": -0.3, "RPBE-D3": -0.37, "HSE06-D3": -0.37, "ωB97M-V": -0.26}], "agreement": {"margin": 0.05, "all methods": {"on_each_member's_sign": {"agree": 3, "disagree": 0}, "on_each_pair's_order": {"agree": 1, "disagree": 0, "too_close_to_tell": 2}}, "RPA against RPA+rSE": {"on_each_member's_sign": {"agree": 3, "disagree": 0}, "on_each_pair's_order": {"agree": 2, "disagree": 0, "too_close_to_tell": 1}, "mean_difference": 0.12, "mean_absolute_difference_as_percent_of_the_mean_size": 33.0, "mean_absolute_difference_in_changes_between_members_as_percent_of_their_mean_size": 25.0}, "r²SCAN+rVV10 against RPA+rSE": {"on_each_member's_sign": {"agree": 3, "disagree": 0}, "on_each_pair's_order": {"agree": 2, "disagree": 0, "too_close_to_tell": 1}, "mean_difference": -0.04, "mean_absolute_difference_as_percent_of_the_mean_size": 11.0, "mean_absolute_difference_in_changes_between_members_as_percent_of_their_mean_size": 29.2}, "rev-vdW-DF2 against RPA+rSE": {"on_each_member's_sign": {"agree": 3, "disagree": 0}, "on_each_pair's_order": {"agree": 2, "disagree": 0, "too_close_to_tell": 1}, "mean_difference": 0.03, "mean_absolute_difference_as_percent_of_the_mean_size": 15.6, "mean_absolute_difference_in_changes_between_members_as_percent_of_their_mean_size": 50.0}, "RPBE-D3 against RPA+rSE": {"on_each_member's_sign": {"agree": 3, "disagree": 0}, "on_each_pair's_order": {"agree": 1, "disagree": 0, "too_close_to_tell": 2}, "mean_difference": 0.0, "mean_absolute_difference_as_percent_of_the_mean_size": 20.2, "mean_absolute_difference_in_changes_between_members_as_percent_of_their_mean_size": 91.7}, "HSE06-D3 against RPA+rSE": {"on_each_member's_sign": {"agree": 3, "disagree": 0}, "on_each_pair's_order": {"agree": 2, "disagree": 0, "too_close_to_tell": 1}, "mean_difference": -0.09, "mean_absolute_difference_as_percent_of_the_mean_size": 24.8, "mean_absolute_difference_in_changes_between_members_as_percent_of_their_mean_size": 16.7}, "ωB97M-V against RPA+rSE": {"on_each_member's_sign": {"agree": 3, "disagree": 0}, "on_each_pair's_order": {"agree": 3, "disagree": 0}, "mean_difference": -0.0167, "mean_absolute_difference_as_percent_of_the_mean_size": 4.6, "mean_absolute_difference_in_changes_between_members_as_percent_of_their_mean_size": 20.8}}}]}